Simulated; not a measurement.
{"formula": "Sr5Sb3F", "space_group": "I4/mcm", "property": "effective masses", "method": {"name": "r²SCAN+rVV10 without spin–orbit coupling or phonons, as the bare bands' conductivity masses, averaged over each edge's carriers at 300 K", "program": "The DFT code and BoltzTraP2 26.3.1", "known_error": "In our tests against HSE06 with spin–orbit coupling, r²SCAN's mean masses were 8% off for the electrons of 12 semiconductors and 13% off for the holes of nine, which were mostly too light."}, "notes": ["A carrier's mass is the harmonic mean over directions.", "The distance to the next band is the least at one k-point, among the states within 0.1 eV of the edge.", "Spin–orbit coupling on its heavy atoms can change the masses markedly.", "Spin–orbit coupling splits a degenerate valence top, and can make the holes' density-of-states mass lighter.", "Coordinates of k are in the reciprocal axes of the conventional cell.", "The remaining notes are on the crystal's structure and ground state.", "Without spin–orbit coupling, a narrow gap in r²SCAN+rVV10 of a compound of Sb, Te, Hg or Tl can be too wide as well as too narrow.", "With spin–orbit coupling a gap in r²SCAN+rVV10 is usually too narrow, so it needn't be nearer the real one than the gap without."], "structure": {"cell": {"a": 8.93, "c": 14.608}, "sites": [["Sr", "4c", 0, 0, 0], ["Sr", "16l", 0.1497, 0.6497, 0.1412], ["Sb", "4a", 0, 0, 0.25], ["Sb", "8h", 0.3454, 0.8454, 0], ["F", "4b", 0, 0.5, 0.25]], "relaxed_in": "r²SCAN+rVV10", "starting_structure": "a guess, made by putting other elements into another crystal's structure, and relaxing or resizing it with learned potentials"}, "values": {"electron_mass_mₑ": 0.53, "electron_masses_by_direction_mₑ": {"in the ab plane": 0.51, "along c": 0.6}, "electron_density_of_states_mass_mₑ": 1.1, "effective_density_of_conduction_states_at_300_K_per_cm3": 2.8e+19, "conduction_bottom_at": "zone-boundary point k = (0.5, 0.5, 0)", "distance_to_the_next_conduction_band_eV": 0.29, "hole_mass_mₑ": 0.46, "hole_masses_by_direction_mₑ": {"in the ab plane": 0.33, "along c": 1.8}, "hole_density_of_states_mass_mₑ": 0.87, "effective_density_of_valence_states_at_300_K_per_cm3": 2e+19, "valence_top_at": "Γ", "distance_to_the_next_valence_band_eV": 0.0}, "ground_state": {"method": "r²SCAN+rVV10", "program": "dft", "energy_above_hull_meV_per_atom": 0, "magnetic_order": "none"}, "notes_on_the_results": {"notes": ["Two bands meet at the valence top."]}, "run_times": {"this_property": ["r²SCAN+rVV10 single point with band energies, 6 runs (18 atoms, 75 k-points): from 16 s (bands at 18 k-points) to 57 s (bands at 320 k-points) on 16 vCPUs (AMD EPYC), summing to 4.8 min.", "BoltzTraP2, band interpolation and Boltzmann transport (18 atoms, 4 bands, 575 irreducible k-points): 7 s on 4 vCPUs (Intel Xeon).", "Together these used 77 vCPU-minutes."]}}